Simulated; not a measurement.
{"formula": "SrAg2Sn2", "space_group": "C2/m", "property": "orbital make-up of the electronic states", "method": {"name": "r²SCAN, with Löwdin's projections of the states", "program": "our DFT code", "known_error": "In our tests on 61 crystals, our DFT code and VASP agreed within 0.05 eV on a centre and 1 point on a share nine times in ten, but another choice of orbitals often changes a share by 10 to 60% of itself, and typically moves a centre by 0.1 eV, or by 0.3 for an early metal's d and 0.7 for a metal's p."}, "notes": ["Our DFT code projects the states on free atoms' orbitals, made orthogonal by Löwdin's method, and our own script averages over energy, so counts and shares are approximate.", "A shell's centre is the mean energy of the middle 80% of its filled states, over all its element's atoms, and its marks are the means around their 10% and 90% points. Its count includes its share of the bonds, so a formally empty shell has one too.", "Energies are from the Fermi level, and states are counted down to −12 eV, or −17 for Sn 5s and Sn 5p. A shell may have gaps between its marks, so its centre is a mean and needn't be a level. Weight in a distant band can pull a mark far out, and the centre too.", "Densities of states are of both spins, and are converged to about 5%, except beside narrow peaks and in dips. Those at the Fermi level are averaged over about 0.1 eV, so beside a steep edge they take in its tail.", "The rest of the states lies in shells that aren't named, such as most elements' outer s, or in no orbital, as between the atoms. Most metals' empty p shells aren't projected on, so their neighbours' counts and shares take in part of that weight.", "The empty d shell of Sr is projected on for the shares, and not for the counts.", "The d shell of Sr is wide enough to take in part of the neighbours' states, so its weight at the Fermi level can be too high.", "These states are calculated without spin–orbit coupling, which would split Sn 5p."], "values": {"filled_shells": {"Ag 4d": {"electrons_per_atom": 9.8, "centre_eV": -5.02, "lower_mark_eV": -5.7, "upper_mark_eV": -4.2}, "Sn 5s": {"electrons_per_atom": 1.6, "centre_eV": -7.45, "lower_mark_eV": -9.1, "upper_mark_eV": -2.4}, "Sn 5p": {"electrons_per_atom": 3.4, "centre_eV": -2.41, "lower_mark_eV": -5.7, "upper_mark_eV": -0.5}}, "states_at_the_fermi_level_per_eV_per_atom": 0.32, "mean_states_per_eV_per_atom_in_ranges_from_the_fermi_level": {"−1.5 to 0 eV": 0.49, "−0.3 to 0 eV": 0.36, "0 to 0.3 eV": 0.31, "0 to 1.5 eV": 0.24}, "shares_at_the_fermi_level_percent": {"Sn 5p": 59, "Sr 4d": 18, "Ag 4d": 8, "Sn 5s": 5, "the rest": 10}, "states_at_the_fermi_level_per_eV_per_atom_of_its_element": {"Sr 4d": 0.29, "Ag 4d": 0.066, "Sn 5s": 0.043, "Sn 5p": 0.47}}, "structure": {"cell": {"a": 12.424, "b": 4.698, "c": 4.717, "beta": 111.22}, "sites": [["Sr", "2a", 0, 0, 0], ["Ag", "4i", 0.2495, 0, 0.779], ["Sn", "4i", 0.378, 0, 0.3989]], "relaxed_in": "r²SCAN", "starting_structure": "a guess, made by putting other elements into another crystal's structure, and relaxing or resizing it with learned potentials"}, "ground_state": {"method": "r²SCAN", "program": "our DFT code", "energy_above_hull_meV_per_atom": 0, "magnetic_order": "none"}, "notes_on_the_results": {"notes": ["Within 1.5 eV of the Fermi level the density of states, per eV and atom and averaged over about 0.1 eV, is highest (0.62) at −0.90 eV. It stays above half of that from −2.68 to +0.33 eV, which reaches beyond those 1.5 eV. Within 1.5 eV of the Fermi level it is lowest (0.16) at +1.30 eV."]}, "run_times": {"this_property": ["Our DFT code, r²SCAN single point with density of states, 2 runs (5 atoms, 8×8×8 k-mesh, 15×15×15 k-mesh for the density of states): 23 to 27 s each on 16 vCPUs (AMD EPYC).", "Of these, the runs added for the analysis of the shells (methods run: r²SCAN) used 7.2 vCPU-minutes.", "Of these, the runs added for the analysis of the Fermi level (methods run: r²SCAN) used 6.1 vCPU-minutes.", "A calculation may also rest on runs that weren't added for it."]}}